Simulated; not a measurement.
{"formula": "Fr2US4", "space_group": "I4/mmm", "property": "orbital make-up of the electronic states", "method": {"name": "r²SCAN+rVV10, with Löwdin's projections of the states", "program": "our DFT code", "known_error": "In our tests on 61 crystals, our DFT code and VASP agreed within 0.05 eV on a centre and 1 point on a share nine times in ten, but another choice of orbitals often changes a share by 10 to 60% of itself, and typically moves a centre by 0.1 eV, or by 0.3 for an early metal's d and 0.7 for a metal's p."}, "notes": ["Our DFT code projects the states on free atoms' orbitals, made orthogonal by Löwdin's method, and our own script averages over energy, so counts and shares are approximate.", "A shell's centre is the mean energy of the middle 80% of its filled states, over all its element's atoms, and its marks are the means around their 10% and 90% points. Its count includes its share of the bonds, so a formally empty shell has one too.", "Energies are from the valence-band top, and states are counted down to −12 eV, or −17 for U 6d and S 3p. A shell may have gaps between its marks, so its centre is a mean and needn't be a level. Weight in a distant band can pull a mark far out, and the centre too.", "In reality the 5f states of U are much changed by spin–orbit coupling and by correlation, which are left out, so their figures are only a rough guide.", "The shares of the highest filled and the lowest empty state are means over any states that are degenerate with them. Those within 0.3 eV can differ, since a flatter band nearby can outweigh that state.", "The rest of the states lies in shells that aren't named, such as most elements' outer s, or in no orbital, as between the atoms. Most metals' empty p shells aren't projected on, so their neighbours' counts and shares take in part of that weight.", "The d shell of U is wide enough to take in part of the neighbours' states, so its weight in the filled states can be too high.", "The remaining notes are on the crystal's structure and ground state.", "Nearly all the compounds of Fr from which the hull is built are copies of like elements' compounds, so a missing competing phase is likelier than usual.", "The ground state's two gaps alone don't show whether spin–orbit coupling has inverted the bands.", "With spin–orbit coupling a gap in r²SCAN+rVV10 is usually too narrow, unless the bands are inverted, so it needn't be nearer the real one than the gap without."], "caution": "The crystal's structure or ground state is in some doubt; see the notes after the results.", "structure": {"cell": {"a": 5.212, "c": 17.478}, "sites": [["Fr", "4e", 0, 0, 0.3487], ["U", "2a", 0, 0, 0], ["S", "4c", 0, 0.5, 0], ["S", "4e", 0, 0, 0.14]], "relaxed_in": "r²SCAN+rVV10", "starting_structure": "a guess, made by putting other elements into another crystal's structure, with its cell estimated from like compounds, by learned potentials and a fit to DFT's volumes"}, "values": {"filled_shells": {"U 6d": {"electrons_per_atom": 3.0, "centre_eV": null, "lower_mark_eV": null, "upper_mark_eV": -1.8}, "U 5f": {"electrons_per_atom": 2.8, "centre_eV": -1.32, "lower_mark_eV": -2.3, "upper_mark_eV": -0.8}, "S 3p": {"electrons_per_atom": 4.5, "centre_eV": -1.68, "lower_mark_eV": -3.1, "upper_mark_eV": -0.5}}, "shares_within_0.3_eV_of_the_valence_band_top_percent": {"S 3p": 94, "U 5f": 4, "the rest": 3}, "shares_within_0.3_eV_of_the_conduction_band_bottom_percent": {"U 5f": 96, "S 3p": 2, "U 6d": 1, "the rest": 1}, "shares_of_the_highest_filled_state_percent": {"S 3p": 99, "the rest": 1}, "shares_of_the_lowest_empty_state_percent": {"U 5f": 97, "the rest": 3}}, "ground_state": {"method": "r²SCAN+rVV10", "program": "our DFT code", "energy_above_hull_meV_per_atom": 0, "magnetic_order": "none"}, "notes_on_the_results": {"notes": ["Part of U 6d lies far down, among the s bands, which pull its lower mark down to −11.7 eV, and can pull its centre too, which comes out at −4.45 eV, so neither is given as a value.", "The remaining notes are on the crystal's structure and ground state.", "At its size, the gap in r²SCAN+rVV10 is typically 20 to 40% too narrow, by our tests, and can be under half the real one."]}, "run_times": {"this_property": ["Our DFT code, r²SCAN+rVV10 single point with density of states (7 atoms, 6×6×6 k-mesh, 11×11×11 k-mesh for the density of states): 20 s on 16 vCPUs (Intel Xeon)."]}}